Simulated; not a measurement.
{"material": "Fd-3m C(110) on F-43m NbFeSb(110)", "family": "junctions of semiconductors and insulators", "design": {"substrate": "NbFeSb", "film": "C", "fit": 1}, "method": "One abrupt interface between two stoichiometric slabs in vacuum, at 0 K, with the film strained to the substrate. Indices are on the axes of each space group's standard setting. Each crystal was relaxed beforehand in r²SCAN+rVV10 in VASP. The learned potential PET-MAD ranked its faces and endings, and with D3 chose the arrangement, and but for magnetic metals and some other magnets set the film's thinning and inner displacements and each slab's far face, which DFT holds as they are. r²SCAN+rVV10 in our DFT code (PAW, 480 eV, dipole correction) relaxed up to 6 Å on each side of the interface, and the same atoms of each slab alone, for up to three pairs of endings. The values are those of the pair with the highest work of separation less the cost of its two cuts, which is the potential's less what the bare slabs gain in DFT. A bare slab of diamond, Si, Ge or SiC is then run again, as a single point, from alternating spins on its atoms that lack a fourth neighbour. If that lowers it by over 0.02 J/m², the joined cell is run from the same start. Where the other side then takes up moments, its bare slab is run from those. A cell that spin lowers by over 0.005 J/m², and leaves with a force of over 0.3 eV/Å, is relaxed again with it, and each cell's lowest state counts. That is done for the first pair of endings, and for any other that trails it by less than the first's bare slabs gain plus 0.15 J/m², and their ranking then counts each joined cell's gain too. Band edges are those of the unstrained bulk crystals in HSE06, plus any spin–orbit shift, lined up by the atoms' potentials in each slab's middle, and followed to the interface along any field there. The spin–orbit shifts of NbFeSb are from r²SCAN in VASP.", "check_against_measurements": {"summary": "The valence offsets were compared with published measurements on 103 pairs, whatever face was measured, and the conduction offsets on 40, many of them derived from measured gaps. They were 0.91 and 0.93 eV off (root mean square). Half of the valence offsets were within 0.38 eV, but 19 missed by over 1 eV, and the worst by 3.9 eV. Sorted afterwards, those with a face that is said to be made neutral by a partly filled plane, or with a warning of a field, did no better than predicting no change, and those with a gap of over 6 eV were about 1.2 eV off. The work and the dipole are unchecked. About a fifth of the library was added after this comparison: most of its magnets, ordered alloys and semimetals, every crystal of over 24 atoms, and those with Pr, Nd or a noble gas.", "properties": {"valence offset": {"bar": "missed, with a mean error in a change of 0.92 eV, against a bar of 0.35 and 1.76 for predicting no change", "least_change_taken_as_resolved": "0.95 eV"}, "conduction offset": {"bar": "missed, with a mean error in a change of 0.70 eV, against a bar of 0.35 and 1.42 for predicting no change", "least_change_taken_as_resolved": "0.95 eV"}}}, "known_limit": "Our DFT code often warns that a k-mesh, which is shifted off Γ, lacks the crystal's symmetry. For 107 bulk crystals with that warning, the HSE06 gaps were within 0.1 eV of VASP's. Its effect on the slabs is untested.", "warnings": ["Nothing tests how far the two crystals would react in time, or whether this interface could be grown. Other faces, endings or oxygen contents can give very different values."], "caution": "Some of these results are doubtful; see the notes after them.", "substrate": {"formula": "NbFeSb", "space_group": "F-43m", "lattice_lengths_A": [5.91, 5.91, 5.91], "face": "(110)", "cells_in_the_ending": 1, "outer_planes_before_relaxing": "NbFeSb, NbFeSb at 2.1 Å", "on_the_relaxed_bare_face": "each element's outermost atom lies at a depth of 0.0 Å for Sb, 0.2 Å for Fe and 0.3 Å for Nb", "hse06_gap_eV": 1.26, "r2scan_rvv10_gap_without_spin_orbit_coupling_eV": 0.75, "spin_orbit_coupling_included": true, "bare_ionisation_energy_eV": 5.04, "bare_electron_affinity_eV": 3.79}, "film": {"formula": "C", "space_group": "Fd-3m", "lattice_lengths_A": [3.559, 3.559, 3.559], "face": "(110)", "cells_in_the_ending": 1, "outer_planes_before_relaxing": "C₂, C₂ at 1.3 Å, C₂ at 2.5 Å", "note": "The lattice lengths are the unstrained crystal's, and the bare levels the strained film's.", "hse06_gap_eV": 5.3, "r2scan_rvv10_gap_without_spin_orbit_coupling_eV": 4.34, "spin_orbit_coupling_included": false, "bare_ionisation_energy_eV": 6.31, "bare_electron_affinity_eV": 1.01}, "fit": "3 cells of C(110) on 1 of NbFeSb(110), with [1-1-2] along [1-10], in 24.7 Å² and 105 atoms; the film is strained by −4.1% and −4.1% in the plane and +0.5% along its normal", "values": {"valence_offset_eV": 0.48, "conduction_offset_eV": 4.53, "work_of_separation_J_per_m2": 4.44, "shortest_distance_across_A": 2.1, "interface_dipole_eV": 1.75, "alignment": "staggered (type II), with the lower conduction edge in NbFeSb and the higher valence edge in C"}, "standard_errors": {"valence_offset_eV": 0.06, "conduction_offset_eV": 0.06, "interface_dipole_eV": 0.06}, "definitions": {"valence_offset_eV": "The film's valence edge less the substrate's.", "conduction_offset_eV": "The film's conduction edge less the substrate's.", "work_of_separation_J_per_m2": "The energy to part the interface into two relaxed slabs, with the film still strained.", "shortest_distance_across_A": "The shortest distance between an atom of the substrate and one of the film.", "interface_dipole_eV": "How far joining raises the film's levels against the substrate's, from where a common vacuum level puts them.", "standard_errors": "Rough allowances for tied endings, a field in a slab, charge in r²SCAN's bands or a semimetal's gap on the k-mesh. They aren't statistical, and leave out the method's own error."}, "search": ["the learned potential PET-MAD, with D3's dispersion, relaxed 32 placings, and has a work of separation of 4.87 J/m² for this one", "NbFeSb ends, before relaxing and in one cell of its face, in NbFeSb, NbFeSb at 2.1 Å", "C ends, before relaxing and in one cell of its face, in C₂, C₂ at 1.3 Å, C₂ at 2.5 Å", "the far face of C, away from the interface, is capped with hydrogen, which the count of atoms includes"], "other_endings": [], "bonding": "shortest distance across 2.10 Å (C–Fe, the film's atom first); contacts within 1.17 times their covalent radii and 0.7 Å of both atoms' shortest: C–Fe 12.1 per nm² at 2.10–2.22 Å, C–Nb 16.2 per nm² at 2.14–2.53 Å, C–Sb 4.0 per nm² at 2.15 Å", "structure": {"cell_A": [[4.179, 0.0, 0.0], [0.0, 5.91, 0.0], [0.0, 0.0, 50.4]], "symbols": "Nb Fe Sb Nb Fe Sb Nb Fe Sb Nb Fe Sb Nb Fe Sb Nb Fe Sb Nb Fe Sb Nb Fe Sb Nb Fe Sb Nb Fe Sb Nb Fe Sb C C C C C C C C C C C C C C C C C C C C C C H H C C C C C C C C C C C C C C C C C C C C C C H H C C C C C C C C C C C C C C C C C C C C C C H H", "substrate_atoms": 33, "positions_from_the_learned_potential_A": [[4.18, 0.05, 7.28], [2.09, 1.48, 7.35], [4.18, 3.04, 6.99], [2.09, 2.96, 9.19], [0.0, 4.49, 9.25], [2.09, 0.0, 9.32], [0.0, 0.02, 11.38], [2.09, 1.49, 11.39], [4.18, 2.97, 11.32], [2.09, 2.96, 13.44], [0.0, 4.43, 13.44], [2.09, 5.91, 13.44], [0.0, 0.0, 15.53], [2.09, 1.48, 15.53], [0.0, 2.96, 15.53], [2.09, 2.96, 17.62], [0.0, 4.43, 17.62], [2.09, 0.0, 17.62], [0.0, 0.0, 19.71], [2.09, 1.48, 19.71], [0.0, 2.96, 19.71], [2.09, 2.96, 21.8], [0.0, 4.43, 21.8], [2.09, 0.0, 21.8], [0.02, 5.9, 23.91], [2.08, 1.47, 23.93], [4.16, 2.94, 23.85], [2.04, 2.97, 25.91], [0.03, 4.43, 25.89], [2.15, 0.04, 26.08], [0.21, 5.62, 28.18], [2.01, 1.49, 28.35], [4.07, 2.84, 27.86], [0.42, 1.11, 42.51], [3.21, 0.61, 42.51], [2.52, 1.11, 41.26], [2.51, 2.59, 41.26], [0.43, 1.11, 40.0], [3.21, 0.62, 40.0], [2.52, 1.11, 38.73], [2.51, 2.59, 38.73], [0.43, 1.11, 37.47], [3.21, 0.62, 37.47], [2.52, 1.11, 36.21], [2.51, 2.59, 36.21], [0.43, 1.11, 34.94], [3.21, 0.62, 34.94], [2.52, 1.11, 33.68], [2.51, 2.59, 33.68], [0.43, 1.1, 32.42], [3.21, 0.62, 32.41], [2.53, 1.12, 31.15], [2.51, 2.59, 31.14], [0.46, 1.13, 29.92], [3.2, 0.64, 29.85], [0.92, 0.76, 43.41], [2.72, 0.97, 43.41], [1.81, 3.08, 42.51], [0.43, 2.58, 42.51], [3.91, 3.08, 41.26], [3.9, 4.56, 41.26], [1.82, 3.08, 40.0], [0.42, 2.59, 40.0], [3.91, 3.08, 38.73], [3.9, 4.56, 38.73], [1.82, 3.08, 37.47], [0.42, 2.59, 37.47], [3.91, 3.08, 36.21], [3.9, 4.56, 36.21], [1.82, 3.08, 34.94], [0.42, 2.59, 34.94], [3.91, 3.08, 33.68], [3.9, 4.56, 33.68], [1.82, 3.08, 32.42], [0.42, 2.59, 32.42], [3.89, 3.09, 31.15], [3.89, 4.57, 31.13], [1.8, 3.06, 29.87], [0.45, 2.58, 29.97], [2.31, 2.73, 43.41], [4.11, 2.94, 43.41], [3.21, 5.05, 42.51], [1.82, 4.55, 42.51], [1.12, 5.05, 41.26], [1.12, 0.62, 41.26], [3.21, 5.05, 40.0], [1.81, 4.56, 40.0], [1.12, 5.05, 38.73], [1.12, 0.62, 38.73], [3.21, 5.05, 37.47], [1.81, 4.56, 37.47], [1.12, 5.05, 36.21], [1.12, 0.62, 36.21], [3.21, 5.05, 34.94], [1.81, 4.56, 34.94], [1.12, 5.05, 33.68], [1.12, 0.62, 33.68], [3.21, 5.05, 32.41], [1.81, 4.56, 32.41], [1.12, 5.03, 31.12], [1.14, 0.6, 31.15], [3.17, 5.07, 29.87], [1.79, 4.55, 29.78], [3.71, 4.7, 43.41], [1.33, 4.91, 43.41]], "relaxed_positions_A": [[4.18, 0.05, 7.28], [2.09, 1.48, 7.35], [4.18, 3.04, 6.99], [2.09, 2.96, 9.19], [0.0, 4.49, 9.25], [2.09, 0.0, 9.32], [0.0, 0.02, 11.38], [2.09, 1.49, 11.39], [4.18, 2.97, 11.32], [2.09, 2.96, 13.44], [0.0, 4.43, 13.44], [2.09, 5.91, 13.44], [0.0, 0.0, 15.53], [2.09, 1.48, 15.53], [0.0, 2.96, 15.53], [2.09, 2.96, 17.62], [0.0, 4.43, 17.62], [2.09, 0.0, 17.62], [0.0, 0.0, 19.71], [2.09, 1.48, 19.71], [0.0, 2.96, 19.71], [2.09, 2.96, 21.8], [0.0, 4.43, 21.8], [2.09, 0.0, 21.8], [0.02, 5.88, 23.91], [2.08, 1.47, 23.93], [4.16, 2.93, 23.86], [2.04, 2.97, 25.93], [0.04, 4.42, 25.92], [2.16, 0.03, 26.07], [0.19, 5.69, 28.15], [2.01, 1.5, 28.3], [4.04, 2.85, 27.88], [0.44, 1.13, 42.47], [3.23, 0.64, 42.47], [2.54, 1.13, 41.22], [2.53, 2.61, 41.22], [0.45, 1.13, 39.96], [3.23, 0.64, 39.96], [2.53, 1.13, 38.7], [2.53, 2.61, 38.7], [0.45, 1.13, 37.43], [3.23, 0.64, 37.43], [2.53, 1.13, 36.17], [2.53, 2.61, 36.17], [0.45, 1.13, 34.91], [3.23, 0.64, 34.91], [2.53, 1.13, 33.64], [2.53, 2.61, 33.64], [0.45, 1.13, 32.38], [3.23, 0.64, 32.38], [2.55, 1.13, 31.11], [2.53, 2.61, 31.1], [0.5, 1.15, 29.88], [3.22, 0.66, 29.81], [0.94, 0.78, 43.37], [2.74, 0.99, 43.37], [1.83, 3.1, 42.47], [0.45, 2.61, 42.47], [3.93, 3.1, 41.22], [3.92, 4.58, 41.22], [1.84, 3.1, 39.96], [0.44, 2.61, 39.96], [3.93, 3.1, 38.7], [3.92, 4.58, 38.7], [1.84, 3.1, 37.43], [0.44, 2.61, 37.43], [3.93, 3.1, 36.17], [3.92, 4.58, 36.17], [1.84, 3.1, 34.91], [0.44, 2.61, 34.91], [3.93, 3.1, 33.64], [3.92, 4.58, 33.64], [1.83, 3.1, 32.37], [0.44, 2.61, 32.38], [3.91, 3.11, 31.11], [3.9, 4.59, 31.09], [1.82, 3.08, 29.83], [0.47, 2.6, 29.92], [2.33, 2.75, 43.37], [4.13, 2.96, 43.37], [3.23, 5.07, 42.47], [1.84, 4.58, 42.47], [1.14, 5.07, 41.22], [1.14, 0.64, 41.22], [3.23, 5.07, 39.96], [1.83, 4.58, 39.96], [1.14, 5.07, 38.7], [1.14, 0.64, 38.7], [3.23, 5.07, 37.43], [1.83, 4.58, 37.43], [1.14, 5.07, 36.17], [1.14, 0.64, 36.17], [3.23, 5.07, 34.91], [1.83, 4.58, 34.91], [1.14, 5.07, 33.64], [1.14, 0.64, 33.64], [3.23, 5.07, 32.37], [1.83, 4.58, 32.36], [1.14, 5.05, 31.08], [1.15, 0.62, 31.12], [3.18, 5.09, 29.83], [1.8, 4.57, 29.74], [3.73, 4.72, 43.37], [1.34, 4.93, 43.37]], "largest_force_eV_per_A": 0.176}, "spins_of_the_dangling_bonds": ["NbFeSb takes up moments at its far face, away from the interface, once the joined cell has spin, so its bare slab was run from those too, and the joined cell's gain includes theirs", "NbFeSb's joining face magnetises too when it's bare, and its bare levels are those of that state", "spin lowers NbFeSb's bare slab by 0.27 J/m², once it's relaxed again, over both of its faces", "from a start with alternating spins, and in our DFT code's spheres, the 6 atoms with dangling bonds on C's joining face keep 0.26 µB, of both signs, when it's bare, and next to none in the joined cell", "spin on the dangling bonds of its joining face lowers C's bare slab by 0.58 J/m², once it's relaxed again", "starting the dangling bonds with spin lowers the joined cell by 0.11 J/m²"], "notes_on_the_results": {"warnings": ["The slab of NbFeSb carries a field, by which its levels are put 0.37 eV lower at the interface than in its middle. The values are less sure for that.", "Alone, the slab of NbFeSb has states deep in its gap, as a face that isn't fully reconstructed does. Its bare levels, the dipole and the work may therefore be far from a real surface's, and so may the line-up where the crystals hardly bond.", "Alone, the slab of C has states deep in its gap, as a face that isn't fully reconstructed does. Its bare levels, the dipole and the work may therefore be far from a real surface's, and so may the line-up where the crystals hardly bond.", "The joined cell has next to no gap in r²SCAN, so the offsets depend on how the states there are filled.", "The dangling bonds' spins were started only in the collinear ways that the method names, on structures that were found without them. r²SCAN often favours magnetism too much, and the real face may have none."]}, "run_times": ["structure search with the learned potential PET-MAD and D3 (105 atoms): 278 s on 16 vCPUs (AMD EPYC).", "r²SCAN+rVV10 potentials and edges of a bulk crystal in our DFT code, 2 runs (2 to 3 atoms): 3 to 7 s each on 16 vCPUs (AMD EPYC).", "HSE06 band edges of a bulk crystal in our DFT code, 2 runs (2 to 3 atoms): 4 to 11 s each on 16 vCPUs (AMD EPYC).", "r²SCAN+rVV10 relaxation of a slab in our DFT code, 4 runs (33 to 105 atoms): 47 to 558 s each on 16 vCPUs (AMD EPYC, Intel Xeon).", "r²SCAN+rVV10 single point of a slab in our DFT code, 3 runs (33 to 105 atoms): 20 to 162 s each on 16 vCPUs (AMD EPYC, Intel Xeon).", "r²SCAN+rVV10 single point of a slab, from further starts of its spins, in our DFT code, 5 runs (33 to 105 atoms): 36 to 271 s each on 16 vCPUs (Intel Xeon).", "r²SCAN+rVV10 relaxation of a slab, from further starts of its spins, in our DFT code, 3 runs (33 to 72 atoms): 55 to 516 s each on 16 vCPUs (Intel Xeon).", "HSE06 band edges of NbFeSb, at listed points and over the zone, in our DFT code (3 atoms): 15 s on 16 vCPUs (AMD EPYC).", "HSE06 band edges of C, at listed points and over the zone, in our DFT code (2 atoms): 6 s on 16 vCPUs (AMD EPYC)."]}